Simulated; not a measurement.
{"material": "Fm-3m ZrC(100) on P-3m1 La₂O₃(0001)", "family": "metals on semiconductors and insulators", "design": {"substrate": "La2O3", "film": "ZrC", "fit": 1}, "method": "One abrupt interface between two stoichiometric slabs in vacuum, at 0 K, with the film strained to the substrate. Indices are on the axes of each space group's standard setting. Each crystal was relaxed beforehand in r²SCAN+rVV10 in VASP. The learned potential PET-MAD ranked its faces and endings, and with D3 chose the arrangement, and but for magnetic metals and some other magnets set the film's thinning and inner displacements and each slab's far face, which DFT holds as they are. r²SCAN+rVV10 in our DFT code (PAW, 480 eV, dipole correction) relaxed up to 6 Å on each side of the interface, and the same atoms of each slab alone, for up to three pairs of endings. The values are those of the pair with the highest work of separation less the cost of its two cuts, which is the potential's less what the bare slabs gain in DFT. Band edges are those of the unstrained bulk crystals in HSE06, plus any spin–orbit shift from r²SCAN in VASP, lined up by the atoms' potentials in each slab's middle, and followed to the interface along any field there.", "check_against_measurements": {"summary": "The barriers were compared with published measurements on 249 pairs, whatever face was measured and with a pair's two barriers related by its measured gap, and were 0.45 eV off for electrons and 0.53 for holes (root mean square), with the largest misses on wide gaps. Their differences between two substrates under one metal beat predicting none, though for electrons only narrowly without the gaps of over 5 eV, but those between two metals on one substrate didn't: they were 0.44 eV off against 0.38, though 70% of those measured at 0.2 eV or more had the right sign. The works were compared with those of 62 pairs, mostly from liquid drops on ceramics or glass and then raised by 28% (the median by which the solid metals' calculated surface energies exceed their liquids' measured surface tensions), and were 0.76 J/m² too high on average, most of all on nitrides, SiC and diamond, and their differences were worse than predicting none (1.04 against 0.54 J/m²). The dipole is unchecked. Where two metals' barriers were calculated to differ by 0.65 eV or more, the measured difference was typically a third of that, so a ranking of metals is the calculation's, and may not hold in real contacts. The 25 electron barriers that were calculated at 0.6 eV or less, with 1.5 eV or more for holes, were 0.5 eV too low on average. About a fifth of the library was added after this comparison: most of its magnets, ordered alloys and semimetals, every crystal of over 24 atoms, and those with Pr, Nd or a noble gas. Eleven electron barriers with those metals, seven of them Cr's, were then 0.77 eV off, or 0.43 without Cr on BN, which was 2.2 eV too low. Three more were stopped unfinished.", "properties": {"electron barrier": {"bar": "missed, with an error in a change of substrate of 0.63 eV, against a bar of 0.40 and 1.31 for predicting no change", "least_change_taken_as_resolved": "0.65 eV"}, "hole barrier": {"bar": "missed, with an error in a change of substrate of 0.80 eV, against a bar of 0.40 and 1.71 for predicting no change", "least_change_taken_as_resolved": "0.8 eV"}}, "failed": {"a barrier's change between two metals on one substrate": "an error of 0.44 eV, against a bar of 0.40 and 0.38 for predicting no change", "work of separation": "an error in a change of 1.04 J/m², against a bar of 0.45 and 0.54 for predicting no change"}}, "warnings": ["Nothing tests how far the two crystals would react in time, or whether this interface could be grown. Other faces, endings or oxygen contents can give very different values."], "caution": "Some of these results are doubtful; see the notes after them.", "substrate": {"formula": "La2O3", "space_group": "P-3m1", "lattice_lengths_A": [3.924, 3.924, 6.077], "face": "(0001)", "cells_in_the_ending": 1, "outer_planes_before_relaxing": "O, La at 0.7 Å, O at 2.1 Å", "on_the_relaxed_bare_face": "each element's outermost atom lies at a depth of 0.0 Å for O and 0.6 Å for La", "hse06_gap_eV": 5.27, "r2scan_rvv10_gap_without_spin_orbit_coupling_eV": 4.18, "spin_orbit_coupling_included": true, "bare_ionisation_energy_eV": 6.37, "bare_electron_affinity_eV": 1.09}, "film": {"formula": "ZrC", "space_group": "Fm-3m", "lattice_lengths_A": [4.705, 4.705, 4.705], "face": "(100)", "cells_in_the_ending": 1, "outer_planes_before_relaxing": "ZrC, ZrC at 2.4 Å", "on_the_relaxed_bare_face": "each element's outermost atom lies at a depth of 0.0 Å for C and 0.1 Å for Zr", "note": "The lattice lengths are the unstrained crystal's, and the bare levels the strained film's.", "bare_work_function_eV": 4.14}, "fit": "6 cells of ZrC(100) on 5 of La₂O₃(0001), with [01-1] along [1-100], in 66.7 Å² and 135 atoms; the film is strained by +2.1% and −1.7% in the plane and +0.1% along its normal", "values": {"electron_barrier_eV": 1.96, "hole_barrier_eV": 3.32, "work_of_separation_J_per_m2": 1.39, "shortest_distance_across_A": 2.13, "interface_dipole_eV": 1.09}, "standard_errors": {}, "definitions": {"electron_barrier_eV": "The substrate's conduction edge less the Fermi level.", "hole_barrier_eV": "The Fermi level less the substrate's valence edge.", "work_of_separation_J_per_m2": "The energy to part the interface into two relaxed slabs, with the film still strained.", "shortest_distance_across_A": "The shortest distance between an atom of the substrate and one of the film.", "interface_dipole_eV": "How far joining raises the film's levels against the substrate's, from where a common vacuum level puts them."}, "search": ["the learned potential PET-MAD, with D3's dispersion, relaxed 32 placings, and has a work of separation of 1.71 J/m² for this one", "La₂O₃ ends, before relaxing and in one cell of its face, in O, La at 0.7 Å, O at 2.1 Å", "ZrC ends, before relaxing and in one cell of its face, in ZrC, ZrC at 2.4 Å"], "other_endings": [], "bonding": "shortest distance across 2.13 Å (Zr–O, the film's atom first); contacts within 1.17 times their covalent radii and 0.7 Å of both atoms' shortest: Zr–O 7.5 per nm² at 2.13–2.28 Å, C–La 6.0 per nm² at 2.71–2.96 Å, Zr–La 1.5 per nm² at 3.50 Å", "structure": {"cell_A": [[0.0, 6.797, 0.0], [-9.81, -3.398, 0.0], [0.0, 0.0, 43.2]], "symbols": "O La O La O O La O La O O La O La O O La O La O O La O La O O La O La O O La O La O O La O La O O La O La O O La O La O O La O La O O La O La O O La O La O O La O La O O La O La O Zr C Zr C Zr C Zr C Zr C Zr C Zr C Zr C Zr C Zr C Zr C Zr C Zr C Zr C Zr C Zr C Zr C Zr C Zr C Zr C Zr C Zr C Zr C Zr C Zr C Zr C Zr C Zr C Zr C Zr C", "substrate_atoms": 75, "positions_from_the_learned_potential_A": [[-7.85, 2.26, 7.44], [-5.89, 1.13, 8.07], [-7.85, 0.01, 9.61], [-7.85, 2.26, 11.1], [-5.88, 1.13, 11.78], [-7.85, 2.27, 13.54], [-5.89, 1.13, 14.2], [-7.85, 0.0, 15.69], [-7.85, 2.27, 17.18], [-5.89, 1.13, 17.84], [-7.78, 2.3, 19.7], [-5.89, 1.01, 20.28], [-7.78, -0.02, 21.66], [-7.97, 2.56, 23.45], [-5.98, 1.17, 24.14], [-3.93, 2.26, 7.44], [-1.96, 1.13, 8.07], [-3.92, 0.01, 9.61], [-3.93, 2.26, 11.1], [-1.96, 1.13, 11.78], [-3.92, 2.27, 13.54], [-1.96, 1.13, 14.2], [-3.92, 0.0, 15.69], [-3.92, 2.27, 17.18], [-1.96, 1.13, 17.84], [-4.0, 2.29, 19.66], [-2.01, 1.18, 20.23], [-3.78, -0.08, 21.66], [-4.26, 2.58, 23.65], [-2.49, 1.16, 24.17], [-5.89, -1.14, 7.44], [-3.93, 4.53, 8.07], [-5.88, 3.4, 9.61], [-5.89, -1.13, 11.1], [-3.92, 4.53, 11.78], [-5.89, -1.13, 13.54], [-3.92, 4.53, 14.2], [-5.89, 3.4, 15.69], [-5.89, -1.13, 17.18], [-3.92, 4.53, 17.84], [-5.89, -1.18, 19.6], [-3.86, 4.58, 20.26], [-6.1, 3.81, 22.44], [-6.85, -0.87, 23.64], [-2.56, 4.07, 24.26], [-0.0, 2.26, 7.44], [-7.85, -2.27, 8.07], [-9.81, -3.39, 9.61], [-0.0, 2.26, 11.1], [-7.85, -2.26, 11.78], [-0.0, 2.27, 13.54], [-7.85, -2.27, 14.2], [0.0, 0.0, 15.69], [-0.0, 2.27, 17.18], [-7.85, -2.27, 17.84], [-9.8, -1.17, 19.62], [-7.87, -2.23, 20.27], [-0.16, 6.55, 21.88], [-0.71, 2.59, 23.61], [-8.75, -2.22, 24.19], [-1.96, 5.66, 7.44], [-0.0, 4.53, 8.07], [-1.96, 3.4, 9.61], [-1.96, 5.66, 11.1], [-9.81, 1.13, 11.78], [-1.96, 5.66, 13.54], [-0.0, 4.53, 14.2], [-1.96, 3.4, 15.69], [-1.96, 5.66, 17.18], [-0.0, 4.53, 17.84], [-1.95, 5.69, 19.57], [-9.81, 1.13, 20.28], [-1.94, 3.48, 21.62], [-2.11, 5.96, 23.14], [-8.98, 0.73, 24.24], [-2.51, 4.34, 35.68], [-4.14, -0.76, 35.76], [-4.14, -0.75, 33.39], [-2.51, 4.34, 33.43], [-2.51, 4.35, 31.07], [-4.14, -0.75, 31.07], [-4.13, -0.73, 28.74], [-2.51, 4.34, 28.72], [-2.53, 4.36, 26.36], [-4.17, -0.77, 26.36], [-2.51, 0.95, 35.68], [-4.14, 2.64, 35.76], [-4.14, 2.65, 33.39], [-2.51, 0.95, 33.43], [-2.51, 0.95, 31.07], [-4.14, 2.65, 31.07], [-4.13, 2.63, 28.73], [-2.51, 0.94, 28.71], [-2.5, 0.92, 26.35], [-4.19, 2.65, 26.35], [-5.78, 4.34, 35.68], [-7.41, -0.76, 35.76], [-7.41, -0.75, 33.39], [-5.78, 4.34, 33.43], [-5.78, 4.35, 31.07], [-7.41, -0.75, 31.07], [-7.43, -0.73, 28.74], [-5.77, 4.34, 28.73], [-5.77, 4.36, 26.58], [-7.35, -0.76, 26.42], [-5.78, 0.95, 35.68], [-7.41, 2.64, 35.76], [-7.41, 2.65, 33.39], [-5.78, 0.95, 33.43], [-5.78, 0.95, 31.07], [-7.41, 2.65, 31.07], [-7.43, 2.63, 28.73], [-5.78, 0.96, 28.72], [-5.78, 0.96, 26.39], [-7.44, 2.67, 26.37], [-9.05, -2.45, 35.68], [-0.87, 2.64, 35.76], [-0.87, 2.65, 33.39], [-9.05, -2.45, 33.43], [-9.05, -2.45, 31.07], [-0.87, 2.65, 31.07], [-0.88, 2.64, 28.7], [-9.05, -2.45, 28.72], [-9.02, -2.45, 26.36], [-0.85, 2.63, 26.39], [-9.05, 0.95, 35.68], [-0.87, 6.04, 35.76], [-0.87, 6.05, 33.39], [-9.05, 0.95, 33.43], [-9.05, 0.95, 31.07], [-0.87, 6.04, 31.07], [-0.88, 6.04, 28.71], [-9.05, 0.95, 28.72], [-9.06, 0.95, 26.37], [-0.89, 6.04, 26.35]], "relaxed_positions_A": [[-7.85, 2.26, 7.44], [-5.89, 1.13, 8.07], [-7.85, 0.01, 9.61], [-7.85, 2.26, 11.1], [-5.88, 1.13, 11.78], [-7.85, 2.27, 13.54], [-5.89, 1.13, 14.2], [-7.85, 0.0, 15.69], [-7.85, 2.27, 17.18], [-5.89, 1.13, 17.84], [-7.78, 2.29, 19.69], [-5.89, 1.02, 20.31], [-7.79, -0.02, 21.65], [-7.95, 2.55, 23.44], [-5.97, 1.16, 24.12], [-3.93, 2.26, 7.44], [-1.96, 1.13, 8.07], [-3.92, 0.01, 9.61], [-3.93, 2.26, 11.1], [-1.96, 1.13, 11.78], [-3.92, 2.27, 13.54], [-1.96, 1.13, 14.2], [-3.92, 0.0, 15.69], [-3.92, 2.27, 17.18], [-1.96, 1.13, 17.84], [-4.0, 2.28, 19.66], [-2.01, 1.18, 20.25], [-3.79, -0.08, 21.66], [-4.24, 2.57, 23.64], [-2.48, 1.15, 24.17], [-5.89, -1.14, 7.44], [-3.93, 4.53, 8.07], [-5.88, 3.4, 9.61], [-5.89, -1.13, 11.1], [-3.92, 4.53, 11.78], [-5.89, -1.13, 13.54], [-3.92, 4.53, 14.2], [-5.89, 3.4, 15.69], [-5.89, -1.13, 17.18], [-3.92, 4.53, 17.84], [-5.89, -1.17, 19.6], [-3.86, 4.58, 20.28], [-6.09, 3.79, 22.39], [-6.85, -0.87, 23.65], [-2.55, 4.07, 24.26], [-0.0, 2.26, 7.44], [-7.85, -2.27, 8.07], [-9.81, -3.39, 9.61], [-0.0, 2.26, 11.1], [-7.85, -2.26, 11.78], [0.0, 2.27, 13.54], [-7.85, -2.27, 14.2], [0.0, 0.0, 15.69], [0.0, 2.27, 17.18], [-7.85, -2.27, 17.84], [-9.8, -1.17, 19.61], [-7.87, -2.23, 20.29], [-0.16, 6.57, 21.86], [-0.69, 2.58, 23.6], [-8.74, -2.23, 24.18], [-1.96, 5.66, 7.44], [-0.0, 4.53, 8.07], [-1.96, 3.4, 9.61], [-1.96, 5.66, 11.1], [-9.81, 1.13, 11.78], [-1.96, 5.66, 13.54], [0.0, 4.53, 14.2], [-1.96, 3.4, 15.69], [-1.96, 5.66, 17.18], [0.0, 4.53, 17.84], [-1.95, 5.68, 19.56], [-9.81, 1.13, 20.3], [-1.94, 3.47, 21.6], [-2.08, 5.96, 23.17], [-8.98, 0.73, 24.23], [-2.51, 4.35, 35.69], [-4.14, -0.75, 35.77], [-4.14, -0.75, 33.4], [-2.51, 4.35, 33.44], [-2.51, 4.35, 31.09], [-4.14, -0.75, 31.09], [-4.12, -0.73, 28.75], [-2.5, 4.34, 28.74], [-2.53, 4.35, 26.37], [-4.17, -0.77, 26.38], [-2.51, 0.95, 35.69], [-4.14, 2.65, 35.77], [-4.14, 2.65, 33.4], [-2.51, 0.95, 33.44], [-2.51, 0.95, 31.09], [-4.14, 2.65, 31.09], [-4.12, 2.63, 28.74], [-2.51, 0.95, 28.71], [-2.49, 0.93, 26.36], [-4.19, 2.66, 26.35], [-5.78, 4.35, 35.69], [-7.41, -0.75, 35.77], [-7.41, -0.75, 33.4], [-5.78, 4.35, 33.44], [-5.78, 4.35, 31.09], [-7.41, -0.75, 31.09], [-7.42, -0.73, 28.74], [-5.77, 4.35, 28.74], [-5.77, 4.36, 26.59], [-7.35, -0.75, 26.42], [-5.78, 0.95, 35.69], [-7.41, 2.65, 35.77], [-7.41, 2.65, 33.4], [-5.78, 0.95, 33.44], [-5.78, 0.95, 31.09], [-7.41, 2.65, 31.09], [-7.43, 2.64, 28.75], [-5.78, 0.96, 28.74], [-5.78, 0.97, 26.39], [-7.43, 2.68, 26.36], [-9.05, -2.45, 35.69], [-0.87, 2.65, 35.77], [-0.87, 2.65, 33.4], [-9.05, -2.45, 33.44], [-9.05, -2.45, 31.09], [-0.87, 2.65, 31.09], [-0.87, 2.65, 28.71], [-9.05, -2.45, 28.73], [-9.01, -2.45, 26.37], [-0.85, 2.63, 26.38], [-9.05, 0.95, 35.69], [-0.87, 6.05, 35.77], [-0.87, 6.05, 33.4], [-9.05, 0.95, 33.44], [-9.05, 0.95, 31.09], [-0.87, 6.05, 31.09], [-0.87, 6.05, 28.72], [-9.04, 0.95, 28.72], [-9.06, 0.94, 26.37], [-0.89, 6.05, 26.34]], "largest_force_eV_per_A": 0.065}, "notes_on_the_results": {"known_limit": "Against measurements of liquid metals on crystals with a gap, this method's works of separation did worse than predicting no change. They are those of ideal, clean faces, and can be many times the measured ones, above all on diamond, SiC and nitrides. ", "warnings": ["The joined cell has rearranged, moving an atom of O in La₂O₃ by 1.5 Å, and another search could end elsewhere."]}, "run_times": ["structure search with the learned potential PET-MAD and D3 (135 atoms): 292 s on 16 vCPUs (AMD EPYC).", "r²SCAN+rVV10 potentials and edges of a bulk crystal in our DFT code (5 atoms): 6 s on 16 vCPUs (AMD EPYC).", "HSE06 band edges of a bulk crystal in our DFT code (5 atoms): 7 s on 16 vCPUs (AMD EPYC).", "r²SCAN+rVV10 relaxation of a slab in our DFT code, 3 runs (60 to 135 atoms): 42 to 524 s each on 16 vCPUs (AMD EPYC, Intel Xeon).", "r²SCAN+rVV10 single point of a slab in our DFT code, 3 runs (60 to 135 atoms): 34 to 552 s each on 16 vCPUs (AMD EPYC, Intel Xeon)."]}